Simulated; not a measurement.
{"title": "Zn (adatom) + In (top layer) → Zn (top layer) + In (adatom), on InAs(110)", "sort": "incorporation of an adatom", "process": "epitaxy on InAs from the vapour, or its doping, pretreatment or contamination", "equation": "Zn (adatom) + In (top layer) → Zn (top layer) + In (adatom)", "surface": "InAs(110): unreconstructed, and the face of cleavage rather than the usual one of growth. It is clean.", "series": [{"series": "incorporation of an adatom, as the dopant changes (its sublattice: cation sites; crystal: InAs; face: (110); cover: none)", "what_changes": "the dopant", "here": "Zn"}, {"series": "incorporation of an adatom, as the crystal changes (dopant: Zn; its sublattice: cation sites; face: (110); cover: none)", "what_changes": "the crystal", "here": "InAs"}], "method": {"slab": "The slab has 5 atomic layers, and was built at the bulk's r²SCAN+rVV10 lattice constants. Its lowest layer is held, as is the underside's ending of H. The top's reconstruction and cover were chosen, and weren't tested against others. For this record DFT relaxed all but the 24 held atoms of the slab's 73 (In₃₀ZnAs₃₀H₁₂), in a periodic cell of 12.90 by 12.17 Å at 90° (1.57 nm²) that is 22.5 Å high.", "dft": "Plane-wave PAW DFT in our DFT code, with a cutoff of 510 eV (around which the plane waves fade out), a 2×2 mesh of k-points shifted from Γ by 0.5 and 0.5 of a step, Gaussian smearing of 0.02 eV and a dipole correction. Structures were converged on r²SCAN+rVV10's own forces, to 0.03 eV/Å unless a doubt says otherwise, by our optimiser, in which a learned potential only chooses the next point. Each energy is then a single point with a search for lower electronic states, magnetic ones included. The values in HSE06-D3(BJ), rev-vdW-DF2, RPBE and ωB97M-V are such single points on r²SCAN+rVV10's structures, and not those methods' own minima or saddles. RPBE has no dispersion term, so can put a state that dispersion binds, as it does a large adsorbed molecule, far too high. The values on a finer k-mesh are single points on the same structures. VASP 6.6.1 repeated r²SCAN+rVV10's single points, with its own PAW datasets and a cutoff of 600 eV.", "search": "Where a state's sites or forms were searched, that was done with the potential PET-MAD (PET-MAD-S 1.6, learned from r²SCAN without spin), with D3(BJ) added. DFT relaxed the lowest few, and its lowest is given, passing over any that were seen to have split or swapped atoms. A lower form may exist."}, "known_errors": ["This sort of energy hasn't been checked against measurements.", "On our structures, mostly of non-metals, VASP's single points repeated 133 of r²SCAN+rVV10's barriers to 0.008 eV on average (1% of their mean size), and 159 reaction energies to 0.012 eV (1%). A finer k-mesh moved such values by under 0.01 eV on average (under 1%), and by 0.17 eV at most.", "Energies are electronic ones, extrapolated to no smearing, with no zero-point, thermal or entropy terms and no spin–orbit coupling. They hold for this slab and coverage, and the slab's size wasn't varied for this case."], "values": [{"quantity": "incorporation energy", "definition": "The change in energy as an adatom of Zn and one In atom of the top layer swap roles, which is negative where that is favoured. Each adatom is in the lowest place that was found near the site, other than those in which it enters the lattice, which can be lower. No path between the two was calculated.", "eV": {"r²SCAN+rVV10": -0.57, "HSE06-D3(BJ)": -0.52, "rev-vdW-DF2": -0.49, "RPBE": -0.48, "ωB97M-V": -0.44, "r²SCAN+rVV10 on a finer k-mesh": -0.56, "r²SCAN+rVV10 in VASP": -0.57}, "agreement": "The slab's 4 methods with dispersion agree on the sign, and span 0.13 eV, or 23% of r²SCAN+rVV10's value. RPBE, without dispersion, has the same sign as r²SCAN+rVV10."}], "states": {"about": "All of these are r²SCAN+rVV10's, unless a key names another method. An atom's number is its place in the cell, and a bonded neighbour is any atom within about 1.3 times the sum of the covalent radii, which at a saddle can be a mere contact. A slab's gap and edges are those of the whole thin slab at its k-points, surface states and underside included, so they aren't the material's own. Those points omit Γ, so they can overstate even the slab's gap, and serve only to compare states. The dipole is the whole cell's, and is positive where its positive end is on top.", "each": [{"state": "Zn as an adatom", "formula": "In₃₀ZnAs₃₀H₁₂", "forms_relaxed_by_dft": 2, "bonded_neighbours_Å": {"Zn73": "As10 2.55, In8 2.64", "In8": "Zn73 2.64, As5 2.67, As4 2.67, As20 2.68"}, "bader_charges_e": {"Zn73": 0.21, "In8": 0.65}, "gap_eV": {"r²SCAN+rVV10": 1.6, "HSE06-D3(BJ)": 1.89}, "band_edges_from_the_vacuum_eV": {"r²SCAN+rVV10": {"highest_filled": -5.16, "lowest_empty": -3.55}, "HSE06-D3(BJ)": {"highest_filled": -5.24, "lowest_empty": -3.35}}, "dipole_e_Å": 0.21, "positions_Å": "As4 2.15 4.28 16.32; As5 6.37 4.37 16.36; In8 4.23 5.92 16.00; As10 2.25 10.37 16.14; As20 4.31 7.43 13.79; Zn73 3.47 8.27 16.94"}, {"state": "Zn in the top layer, and the In atom that it displaced as an adatom nearby", "formula": "In₃₀ZnAs₃₀H₁₂", "forms_relaxed_by_dft": 4, "bonded_neighbours_Å": {"In73": "As4 2.88, As5 2.89, In2 3.10", "Zn8": "As20 2.37, As5 2.43, As4 2.43"}, "bader_charges_e": {"In73": 0.51, "Zn8": 0.54}, "gap_eV": {"r²SCAN+rVV10": 1.36, "HSE06-D3(BJ)": 1.65}, "band_edges_from_the_vacuum_eV": {"r²SCAN+rVV10": {"highest_filled": -5.06, "lowest_empty": -3.7}, "HSE06-D3(BJ)": {"highest_filled": -5.17, "lowest_empty": -3.53}}, "dipole_e_Å": 0.29, "positions_Å": "In2 4.30 -0.42 15.72; As4 2.37 4.39 16.11; As5 6.24 4.39 16.12; Zn8 4.30 5.67 15.38; As20 4.30 7.52 13.90; In73 4.30 2.42 16.95"}]}, "run_times": ["relaxations with the learned potential PET-MAD and D3(BJ), 2 runs (73 atoms): 89 to 123 s each on 8 vCPUs (AMD EPYC).", "r²SCAN+rVV10 relaxation in our DFT code, with the learned potential PET-MAD choosing the steps, 6 runs (73 atoms): 53 to 318 s each on 16 vCPUs (AMD EPYC, Intel Xeon).", "r²SCAN+rVV10 single point in our DFT code, with a search for lower electronic states, 6 runs (73 atoms): 100 to 412 s each on 16 vCPUs (AMD EPYC, Intel Xeon).", "rev-vdW-DF2 single point in our DFT code, with a search for lower electronic states, 2 runs (73 atoms): 91 to 118 s each on 16 vCPUs (AMD EPYC, Intel Xeon 6975P-C).", "RPBE single point in our DFT code, with a search for lower electronic states, 2 runs (73 atoms): 90 to 173 s each on 16 vCPUs (Intel Xeon, Intel Xeon 6975P-C).", "HSE06-D3(BJ) single point in our DFT code, with a search for lower electronic states, 2 runs (73 atoms): 24 to 26 s each on one H100.", "ωB97M-V single point in our DFT code, with a search for lower electronic states, 2 runs (73 atoms): 70 to 74 s each on one H100.", "r²SCAN+rVV10 single point in our DFT code, with a search for lower electronic states, 2 runs (73 atoms): 166 to 408 s each on 32 vCPUs (AMD EPYC, Intel Xeon)."]}